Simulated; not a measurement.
{"subject": "Segregation of S to the Σ11 (113)[1-10] symmetric tilt boundary of Au (fcc)", "series": ["Guests at the Σ11 (113)[1-10] symmetric tilt boundary of Au (fcc), in which the guest changes", "S at the grain boundaries of Au (fcc), in which the boundary changes", "S at the Σ11 (113)[1-10] symmetric tilt boundary of fcc metals, in which the host changes"], "method": "Plane-wave PAW r²SCAN, at a cutoff of 420 eV, with no spin–orbit coupling, zero-point energy or entropy. The periodic cell has 110 sites and one guest for every 0.71 nm² of the boundary, 8.7 Å from its images. Its size is fixed, and its second boundary, whose atoms are held, is 13.8 Å away. The learned potential PET-MAD proposed forms at the boundary from 47 starts. r²SCAN relaxed 7 of those forms, mostly the likeliest to be lowest. The perfect crystal, in a cell of 108 sites, was searched likewise. The starts had the guest both on sites and in holes, and an atom that it replaces goes to the perfect crystal. A guest beside a vacancy wasn't tried, and a large one may lie lower there. Relaxations ran to 0.015 eV/Å, looser than the program's default, on 6 k-points with a Gaussian smearing of 0.25 eV. Each energy is a single point on 29 k-points, at a smearing of 0.15 eV, with a search for lower electronic states, extrapolated to no smearing. In those the program solves a few k-points and interpolates to the rest, which isn't its default, and the search's trials take a coarser mesh. The other cells' meshes are about as dense. The other methods are such single points on r²SCAN's lowest structures, scaled to their own volume of Au: PBEsol (330 eV, lengths × 0.9893) and RPBE (330 eV, lengths × 1.0183). Neighbours are an element's atoms up to 1.25 times as far as its nearest. A segregation energy is a form's energy less that of the guest's lowest form in the perfect crystal, so a negative one means that the boundary binds it. Whether the guest would dissolve or precipitate isn't tested.", "known_errors": "In our tests on 14 cases in metals, twice the area moved the lowest segregation energy by 0.04 eV on average (6% of the mean size, and at most 0.20 eV), and the change in the work of separation by 0.05 eV on average (5% of the mean size, and at most 0.39 eV). Harder searches on other potentials found a form over 0.05 eV lower, in the bulk or at the boundary, in none of 40 random cases, and on the faces in 1 of 40.", "lab_check": "This sort missed its lab check, of segregation energies in metals. Differences between guests' enthalpies in one metal were off by 0.43 eV, or 139% of their measured size. The median of three of our higher-energy boundaries stood for a polycrystal. Ours is the lowest site's energy at 0 K, while a measurement is made hot, and averages over many sites.", "clean_boundary": {"method": "r²SCAN", "crystal": "fcc", "sigma": 11, "disorientation_deg": 50.48, "energy_J_m2": 0.129, "excess_volume_A": 0.14, "work_of_separation_J_m2": 2.0, "roomiest_hole_radius_A": 2.22, "roomiest_hole_radius_in_the_bulk_A": 2.06, "repeat_in_coincidence_cells": 1, "found_by": "A search of 3,383 trials on interatomic potentials, ranked by the learned PET-MAD, varied the grains' slide, the boundary's number of atoms and its repeat, at the crystal's composition. r²SCAN relaxed the lowest candidates, and this is the lowest of those that ended soundly, or the simplest that ties with it."}, "in_the_perfect_crystal": [{"form": "in place of Au", "r²SCAN": {"site_without_the_guest": {"neighbours": "12 Au at a mean 2.92 Å", "Voronoi_volume_A3": 17.5}, "guest_off_that_site_A": 0.72, "guest_to_neighbours_A": {"Au": [2.5, 2.5, 2.5, 3.01, 3.02, 3.02, 3.04, 3.04, 3.05]}, "guest_Voronoi_volume_A3": 17.9, "largest_move_of_the_host_A": 0.16, "guest_Bader_charge_e": -0.34}}, {"form": "interstitial", "r²SCAN": {"nearest_site_of_the_clean_cell_A": 1.78, "guest_to_neighbours_A": {"Au": [2.3, 2.3, 2.3, 2.3]}, "guest_Voronoi_volume_A3": 16.0, "largest_move_of_the_host_A": 0.52, "guest_Bader_charge_e": -0.26, "above_the_lowest_eV": 1.16}}], "at_the_boundary": [{"form": "in place of Au, 1.2 Å from the plane", "such_places_per_nm2": 14.18, "r²SCAN": {"site_without_the_guest": {"neighbours": "11 Au at a mean 2.90 Å", "Voronoi_volume_A3": 18.0}, "guest_off_that_site_A": 0.82, "guest_to_neighbours_A": {"Au": [2.46, 2.54, 2.54, 2.57, 3.07, 3.07]}, "guest_Voronoi_volume_A3": 18.7, "largest_move_of_the_host_A": 0.29, "guest_Bader_charge_e": -0.35, "segregation_energy_eV": -0.3}}, {"form": "in place of Au, 1.7 Å from the plane", "such_places_per_nm2": 14.18, "r²SCAN": {"site_without_the_guest": {"neighbours": "12 Au at a mean 2.92 Å", "Voronoi_volume_A3": 17.6}, "guest_off_that_site_A": 0.84, "guest_to_neighbours_A": {"Au": [2.48, 2.48, 2.65, 2.65, 2.73, 3.08, 3.08]}, "guest_Voronoi_volume_A3": 18.2, "largest_move_of_the_host_A": 0.21, "guest_Bader_charge_e": -0.34, "segregation_energy_eV": -0.18}}, {"form": "in place of Au, 0.6 Å from the plane (the roomiest site)", "such_places_per_nm2": 7.09, "r²SCAN": {"site_without_the_guest": {"neighbours": "12 Au at a mean 2.95 Å", "Voronoi_volume_A3": 18.5}, "guest_off_that_site_A": 0.84, "guest_to_neighbours_A": {"Au": [2.43, 2.53, 2.53, 2.87]}, "guest_Voronoi_volume_A3": 19.2, "largest_move_of_the_host_A": 0.29, "guest_Bader_charge_e": -0.33, "segregation_energy_eV": -0.14}}, {"form": "in place of Au, 4.5 Å from the plane (the tightest site)", "such_places_per_nm2": 14.18, "r²SCAN": {"site_without_the_guest": {"neighbours": "12 Au at a mean 2.92 Å", "Voronoi_volume_A3": 17.5}, "guest_off_that_site_A": 0.74, "guest_to_neighbours_A": {"Au": [2.47, 2.49, 2.49, 3.01, 3.01, 3.02, 3.02]}, "guest_Voronoi_volume_A3": 18.0, "largest_move_of_the_host_A": 0.23, "guest_Bader_charge_e": -0.33, "segregation_energy_eV": 0.04}}, {"form": "interstitial, on the plane", "such_places_per_nm2": 7.09, "r²SCAN": {"nearest_site_of_the_clean_cell_A": 1.73, "guest_to_neighbours_A": {"Au": [2.34, 2.41, 2.41, 2.41, 2.41]}, "guest_Voronoi_volume_A3": 15.8, "largest_move_of_the_host_A": 0.61, "guest_Bader_charge_e": -0.3, "segregation_energy_eV": 0.28}}, {"form": "interstitial, on the plane", "such_places_per_nm2": 7.09, "r²SCAN": {"nearest_site_of_the_clean_cell_A": 2.04, "guest_to_neighbours_A": {"Au": [2.48, 2.48, 2.51, 2.52, 2.52, 2.52, 2.91, 2.95]}, "guest_Voronoi_volume_A3": 14.5, "largest_move_of_the_host_A": 0.45, "guest_Bader_charge_e": -0.38, "segregation_energy_eV": 0.43}}], "lowest_form": {"segregation_energy_eV": {"r²SCAN": -0.3, "PBEsol": -0.35, "RPBE": -0.27}, "agreement": "The methods agree on the sign. In r²SCAN, PBEsol and RPBE the boundary binds the guest. They span 0.08 eV, or 23% of the largest."}, "cohesion": {"method": "The cell is parted at the weakest cut that was found for the clean boundary (others may be as weak) by 13 Å of vacuum, with a dipole correction, and relaxed. The change in the work of separation is the guest's energy on the faces less that in its lowest form at the boundary (Rice and Wang's measure), so a positive one strengthens it and a negative one embrittles it. This is ideal brittle parting, with no plasticity, and it matters only as far as the guest gathers there. r²SCAN relaxed 3 of the potential's forms on the faces.", "lab_check": "This sort passed its lab check, of the sign of a guest's effect on cohesion in metals. Most of those measurements are loose, and the size of the change is unchecked.", "with_the_guest_in_its_lowest_form_on_or_just_under_either_face": {"form": "added, 1.4 Å beyond the outermost plane of a face", "r²SCAN": {"guest_to_neighbours_A": {"Au": [2.35, 2.35, 2.47]}, "largest_move_of_the_host_A": 0.35, "guest_Bader_charge_e": -0.31, "change_in_work_function_eV": 0.27, "segregation_energy_eV": -1.98}, "change_in_work_of_separation_eV_per_guest": {"r²SCAN": -1.67, "PBEsol": -1.69, "RPBE": -1.53}, "at_this_coverage": {"r²SCAN": {"J_m2": -0.38, "percent_of_the_clean_work": -19.0}}, "agreement": "The methods agree on the sign. In r²SCAN, PBEsol and RPBE it lowers the work of separation of the boundary. They span 0.16 eV, or 9% of the largest."}, "with_the_guest_left_where_that_cut_finds_it": {"form": "1.2 Å beyond the outermost plane of a face, with one Au site left empty on the other face", "r²SCAN": {"site_without_the_guest": {"neighbours": "7 Au at a mean 2.84 Å"}, "guest_to_neighbours_A": {"Au": [2.34, 2.38, 2.65]}, "largest_move_of_the_host_A": 0.4, "guest_Bader_charge_e": -0.34, "change_in_work_function_eV": 0.25, "segregation_energy_eV": -1.75}, "change_in_work_of_separation_eV_per_guest": {"r²SCAN": -1.44, "PBEsol": -1.47, "RPBE": -1.3}, "at_this_coverage": {"r²SCAN": {"J_m2": -0.33, "percent_of_the_clean_work": -16.4}}, "agreement": "The methods agree on the sign. In r²SCAN, PBEsol and RPBE it lowers the work of this parting, which isn't the easiest. They span 0.17 eV, or 12% of the largest."}}, "structure": {"about": "The lowest form at the boundary, relaxed in r²SCAN, in Å, from the guest outwards. The boundary is normal to z.", "cell": [[7.291, 4.836, 0.0], [-7.291, 4.836, 0.0], [0.0, 0.0, 27.644]], "atoms": "S 0.00 0.00 0.00; Au 0.00 2.08 1.32; Au 1.58 1.41 -1.41; Au -1.58 1.41 -1.41; Au 0.00 -0.83 2.44; Au 2.95 -0.80 -0.22; Au -2.96 -0.80 -0.22; Au 1.45 -1.25 -2.66; Au -1.45 -1.25 -2.66; Au 1.44 -3.01 1.15; Au -1.45 -3.01 1.15; Au 0.00 -3.36 -1.33; Au 2.97 1.87 1.19; Au -2.98 1.87 1.19; Au 2.90 -0.76 2.53; Au -2.90 -0.76 2.53; Au 0.00 0.94 -3.88; Au 1.46 1.42 3.72; Au -1.46 1.42 3.72; Au 0.00 3.54 -2.67; Au 4.44 1.42 -1.35; Au -4.44 1.42 -1.35; Au 2.94 0.94 -3.90; Au -2.94 0.94 -3.90; Au 0.00 -3.39 3.69; Au 4.37 -1.25 -2.69; Au -4.38 -1.25 -2.69; Au 1.45 -1.20 4.97; Au -1.45 -1.20 4.97; Au 0.00 -1.67 -5.14; Au 1.44 -3.87 -3.86; Au -1.44 -3.87 -3.86; Au 5.85 -0.79 -0.21; Au -5.85 -0.79 -0.21; Au 4.37 1.45 3.70; Au -4.37 1.45 3.70; Au 2.92 -1.68 -5.17; Au -2.92 -1.68 -5.17; Au 0.00 3.63 5.01; Au 1.45 3.16 -5.15; Au -1.46 3.16 -5.15; Au 0.00 1.00 6.20; Au 5.80 -0.75 2.57; Au -5.80 -0.75 2.57; Au 1.46 0.54 -6.37; Au -1.46 0.54 -6.37; Au 4.37 -1.21 5.02; Au -4.37 -1.20 5.02; Au 2.91 1.00 6.21; Au -2.92 1.00 6.21; Au 1.46 -3.83 6.19; Au -1.46 -3.83 6.19; Au 0.00 -1.64 7.46; Au 0.00 -4.31 -6.35; Au 4.38 0.53 -6.36; Au -4.38 0.53 -6.36; Au 1.45 -2.10 -7.64; Au -1.45 -2.10 -7.64; Au 0.00 2.73 -7.64; Au 2.91 -1.64 7.47; Au -2.91 -1.64 7.47; Au 1.46 3.19 7.48; Au -1.46 3.19 7.48; Au 2.91 2.73 -7.65; Au -2.92 2.73 -7.65; Au 1.46 0.56 8.68; Au -1.46 0.56 8.68; Au 0.00 0.11 -8.84; Au 2.92 0.11 -8.83; Au -2.92 0.11 -8.83; Au 0.00 -4.27 8.67; Au 4.37 0.56 8.68; Au -4.38 0.56 8.68; Au 1.46 -2.09 9.96; Au -1.46 -2.09 9.96; Au 0.00 2.75 9.97; Au 0.00 -2.53 -10.15; Au 1.46 2.31 -10.15; Au -1.46 2.31 -10.15; Au 5.83 0.11 -8.83; Au -5.84 0.11 -8.83; Au 2.92 2.75 9.96; Au -2.92 2.75 9.96; Au 2.91 -2.53 -10.15; Au -2.92 -2.53 -10.15; Au 0.00 0.12 11.15; Au 1.46 -0.32 -11.30; Au -1.46 -0.32 -11.30; Au 2.92 0.13 11.15; Au -2.92 0.13 11.15; Au 4.37 -0.32 -11.30; Au -4.38 -0.32 -11.30; Au 0.00 4.52 -11.30; Au 5.83 0.13 11.15; Au -5.83 0.13 11.15; Au 0.00 -2.52 12.47; Au 1.46 2.31 12.47; Au -1.46 2.31 12.47; Au 0.00 1.89 -12.67; Au 2.91 -2.52 12.46; Au -2.92 -2.52 12.46; Au 1.46 -2.94 -12.67; Au -1.46 -2.94 -12.67; Au 2.91 1.89 -12.67; Au -2.92 1.89 -12.67; Au 1.46 -0.32 13.61; Au -1.46 -0.32 13.61; Au 4.37 -0.32 13.61; Au -4.38 -0.32 13.61; Au 0.00 4.52 13.61"}, "run_times": ["relaxations with the learned potential PET-MAD, which propose the guest's sites, 3 runs (108 to 110 atoms): 126 to 283 s each on 16 vCPUs (AMD EPYC).", "r²SCAN relaxation, 14 runs (108 to 111 atoms): 86 to 582 s each on 8 vCPUs (AMD EPYC, Intel Xeon).", "r²SCAN single point, with a search for lower electronic states, in the DFT code (108 atoms): 35 s on one H200.", "r²SCAN single point, with a search for lower electronic states, in the DFT code, 9 runs (108 to 111 atoms): 214 to 1,324 s each on 16 vCPUs (AMD EPYC, AMD EPYC 9755, Intel Xeon, Intel Xeon 6975P-C).", "PBEsol stresses of the perfect crystal, for its lattice, in the DFT code (1 atoms): 5 s on 16 vCPUs (AMD EPYC).", "PBEsol single point, with a search for lower electronic states, in the DFT code, 5 runs (108 to 111 atoms): 17 to 28 s each on one H100.", "PBEsol single point, with a search for lower electronic states, in the DFT code (108 atoms): 21 s on one H200.", "RPBE stresses of the perfect crystal, for its lattice, in the DFT code (1 atoms): 8 s on 16 vCPUs (AMD EPYC).", "RPBE single point, with a search for lower electronic states, in the DFT code, 6 runs (108 to 111 atoms): 12 to 34 s each on one H100.", "PBEsol single point, with a search for lower electronic states, in the DFT code (110 atoms): 251 s on 16 vCPUs (AMD EPYC).", "RPBE single point, with a search for lower electronic states, in the DFT code (110 atoms): 338 s on 16 vCPUs (Intel Xeon 6975P-C).", "r²SCAN relaxation, 7 runs (110 to 111 atoms): 13 to 27 s each on one H100.", "r²SCAN single point, with a search for lower electronic states, in the DFT code, 4 runs (110 to 111 atoms): 47 to 59 s each on one H100."]}